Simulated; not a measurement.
{"material": "amorphous Si₃₈Sr₃₁Mg₂₂La₉ oxynitride with 7% N", "family": "silicate, aluminate and oxynitride glasses", "design": {"Al": 0, "Mg": 22, "Sr": 31, "La": 9, "Y": 0, "Sc": 0, "Ta": 0, "Ti": 0, "nitrogen": 7}, "nominal_atomic_percent": {"Si": 15.99, "Sr": 13.04, "Mg": 9.26, "La": 3.79, "O": 53.87, "N": 4.05}, "method": "One small cell of this glass, which a learned potential quenched from the melt. r²SCAN in the DFT code relaxed the atoms without spin, in a cell whose volume the potential had set, and HSE06 was run on the result. A gap lies between a cell's highest filled and lowest empty levels at Γ, so tail and defect states count. The formation energy is from the elements' crystals and O₂ and N₂ molecules, with no correction. The quench is many orders of magnitude faster than any real melt's, and the glass has no hydrogen or pores, so a deposited film may be denser or lighter. This composition may crystallise, unmix or lose nitrogen when it is really melted.", "check_against_measurements": "None of these values has been checked against measurements.", "atoms_in_the_cell": {"La": 3, "Mg": 7, "N": 3, "O": 41, "Si": 12, "Sr": 10}, "shows_crystalline_order": false, "formation_energy_ev_per_atom": -3.003, "r2scan_gap_ev": 3.22, "hse06_gap_ev": 4.083, "relaxation": {"converged": true, "steps": 7, "energy_change_ev": -0.088, "largest_force_left_ev_per_angstrom": 0.056}, "structure_from_the_learned_potential": {"cubic_cell_side_angstrom": 10.315, "positions_angstrom": {"La": [[1.369, 4.089, 3.328], [9.702, 8.148, 6.757], [6.813, 8.053, 1.348]], "Mg": [[2.225, 10.055, 5.896], [9.835, 8.515, 3.307], [9.094, 0.714, 0.811], [3.172, 7.437, 7.292], [3.334, 6.727, 1.591], [5.099, 9.975, 6.76], [6.24, 0.971, 0.889]], "N": [[1.264, 7.21, 7.827], [3.596, 2.677, 3.754], [2.774, 7.814, 10.2]], "O": [[4.322, 3.48, 6.242], [7.835, 2.231, 0.8], [5.408, 7.251, 9.896], [8.044, 5.788, 0.118], [8.512, 9.301, 4.559], [5.813, 4.079, 2.827], [2.986, 8.277, 5.449], [6.743, 10.191, 2.602], [3.452, 4.619, 1.864], [4.287, 5.85, 7.208], [4.784, 9.739, 0.346], [10.095, 10.025, 2.101], [8.853, 3.346, 7.115], [4.756, 2.349, 1.183], [7.091, 4.797, 5.648], [1.051, 0.23, 7.321], [2.293, 7.655, 2.936], [1.778, 2.847, 5.641], [6.317, 0.565, 8.008], [0.299, 9.096, 9.413], [9.075, 5.925, 6.959], [7.643, 9.965, 10.176], [2.259, 0.744, 1.862], [2.389, 5.75, 4.824], [5.077, 7.243, 2.497], [0.255, 1.416, 9.733], [1.271, 0.054, 4.262], [4.214, 8.881, 8.116], [2.986, 3.779, 8.539], [0.307, 6.668, 0.061], [8.958, 0.314, 7.978], [5.894, 9.744, 5.025], [9.657, 4.286, 4.831], [7.634, 1.471, 4.595], [9.921, 4.696, 1.644], [3.732, 0.963, 5.985], [0.182, 2.106, 3.018], [8.964, 7.22, 2.11], [0.445, 7.563, 4.767], [5.708, 3.994, 8.433], [7.549, 8.497, 7.888]], "Si": [[4.395, 3.325, 2.471], [7.21, 10.242, 4.213], [3.326, 2.441, 5.371], [1.256, 7.664, 9.446], [8.652, 4.626, 6.072], [9.418, 6.111, 1.006], [4.266, 4.286, 7.717], [2.028, 7.314, 4.478], [0.165, 0.219, 8.657], [0.945, 0.66, 2.767], [4.268, 8.467, 9.724], [7.524, 9.967, 8.542]], "Sr": [[9.121, 3.515, 9.619], [2.943, 1.52, 10.055], [6.568, 2.47, 6.578], [8.124, 3.317, 2.984], [5.734, 4.717, 0.418], [6.714, 6.309, 7.954], [1.237, 4.849, 6.992], [5.008, 5.659, 4.508], [9.957, 1.603, 5.546], [3.982, 9.7, 3.103]]}}, "structure_relaxed_by_dft": {"cubic_cell_side_angstrom": 10.315, "positions_angstrom": {"La": [[1.398, 4.088, 3.343], [9.693, 8.157, 6.754], [6.817, 8.058, 1.37]], "Mg": [[2.239, 10.072, 5.891], [9.838, 8.493, 3.302], [9.105, 0.692, 0.805], [3.181, 7.431, 7.257], [3.324, 6.724, 1.602], [5.098, 9.971, 6.772], [6.25, 0.976, 0.885]], "N": [[1.293, 7.217, 7.818], [3.594, 2.683, 3.769], [2.776, 7.81, 10.219]], "O": [[4.332, 3.507, 6.239], [7.847, 2.231, 0.815], [5.412, 7.263, 9.901], [8.035, 5.765, 0.109], [8.46, 9.245, 4.52], [5.829, 4.052, 2.811], [2.989, 8.293, 5.439], [6.69, 10.192, 2.6], [3.455, 4.602, 1.884], [4.339, 5.874, 7.193], [4.774, 9.743, 0.342], [10.088, 10.024, 2.119], [8.837, 3.364, 7.127], [4.755, 2.343, 1.181], [7.111, 4.756, 5.588], [1.054, 0.253, 7.314], [2.273, 7.613, 2.948], [1.788, 2.855, 5.656], [6.317, 0.584, 8.014], [0.302, 9.108, 9.397], [9.034, 5.939, 6.946], [7.639, 9.977, 10.177], [2.236, 0.752, 1.852], [2.395, 5.762, 4.883], [5.092, 7.191, 2.483], [0.25, 1.412, 9.727], [1.28, 0.054, 4.257], [4.199, 8.877, 8.114], [2.994, 3.839, 8.534], [0.287, 6.668, 0.024], [8.95, 0.309, 7.963], [5.868, 9.755, 5.029], [9.7, 4.292, 4.863], [7.64, 1.448, 4.595], [9.94, 4.684, 1.593], [3.737, 0.985, 6.032], [0.178, 2.106, 3.032], [8.963, 7.186, 2.11], [0.446, 7.566, 4.782], [5.711, 4.025, 8.436], [7.523, 8.511, 7.889]], "Si": [[4.407, 3.31, 2.473], [7.185, 10.229, 4.206], [3.335, 2.45, 5.396], [1.266, 7.67, 9.44], [8.653, 4.628, 6.062], [9.414, 6.103, 0.989], [4.28, 4.318, 7.712], [2.023, 7.309, 4.502], [0.157, 0.224, 8.642], [0.932, 0.662, 2.774], [4.263, 8.465, 9.724], [7.514, 9.974, 8.552]], "Sr": [[9.136, 3.502, 9.645], [2.972, 1.48, 10.063], [6.555, 2.471, 6.546], [8.144, 3.325, 2.999], [5.725, 4.739, 0.431], [6.721, 6.327, 7.983], [1.227, 4.861, 6.996], [5.006, 5.628, 4.514], [9.96, 1.621, 5.543], [3.967, 9.688, 3.059]]}}, "run_times": ["a learned potential's quench at 7 K/ps in LAMMPS, 4 melts to a run, 4 runs (399 to 402 atoms): 2,130 to 3,711 s each on 4 vCPUs (AMD EPYC).", "a learned potential's quench of 6 small cells in LAMMPS (79 atoms): 221 s on 4 vCPUs (AMD EPYC).", "r²SCAN relaxation, 6 runs (76 to 80 atoms): 43 to 130 s each on 16 vCPUs (Intel Xeon).", "r²SCAN single point, 6 runs (76 to 80 atoms): 6 to 19 s each on 16 vCPUs (AMD EPYC, Intel Xeon).", "HSE06 single point, 6 runs (76 to 80 atoms): 26 to 40 s each on 16 vCPUs (Intel Xeon)."]}